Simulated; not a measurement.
{"material": "R-3m TlBiS₂(10-14) on F-43m TiCoSb(110)", "family": "junctions of semiconductors and insulators", "design": {"substrate": "TiCoSb", "film": "TlBiS2", "fit": 1}, "method": "One abrupt interface between two stoichiometric slabs in vacuum, at 0 K, with the film strained to the substrate. Indices are on the axes of each space group's standard setting. Each crystal was relaxed beforehand in r²SCAN+rVV10 in VASP. The learned potential PET-MAD ranked its faces and endings, and with D3 chose the arrangement, and but for magnetic metals and some other magnets set the film's thinning and inner displacements and each slab's far face, which DFT holds as they are. r²SCAN+rVV10 in our DFT code (PAW, 480 eV, dipole correction) relaxed up to 6 Å on each side of the interface, and the same atoms of each slab alone, for up to three pairs of endings. The values are those of the pair with the highest work of separation less the cost of its two cuts, which is the potential's less what the bare slabs gain in DFT. Band edges are those of the unstrained bulk crystals in HSE06, plus any spin–orbit shift, lined up by the atoms' potentials in each slab's middle, and followed to the interface along any field there. The spin–orbit shifts of TlBiS₂ are HSE06's own, on that build. They're how far the whole zone's edges move, against the mean potential, when the coupling is turned on. The spin–orbit shifts of TiCoSb are from r²SCAN in VASP.", "check_against_measurements": {"summary": "The valence offsets were compared with published measurements on 103 pairs, whatever face was measured, and the conduction offsets on 40, many of them derived from measured gaps. They were 0.91 and 0.93 eV off (root mean square). Half of the valence offsets were within 0.38 eV, but 19 missed by over 1 eV, and the worst by 3.9 eV. Sorted afterwards, those with a face that is said to be made neutral by a partly filled plane, or with a warning of a field, did no better than predicting no change, and those with a gap of over 6 eV were about 1.2 eV off. The work and the dipole are unchecked. About a fifth of the library was added after this comparison: most of its magnets, ordered alloys and semimetals, every crystal of over 24 atoms, and those with Pr, Nd or a noble gas.", "properties": {"valence offset": {"bar": "missed, with a mean error in a change of 0.92 eV, against a bar of 0.35 and 1.76 for predicting no change", "least_change_taken_as_resolved": "0.95 eV"}, "conduction offset": {"bar": "missed, with a mean error in a change of 0.70 eV, against a bar of 0.35 and 1.42 for predicting no change", "least_change_taken_as_resolved": "0.95 eV"}}}, "known_limit": "Our DFT code often warns that a k-mesh, which is shifted off Γ, lacks the crystal's symmetry. For 107 bulk crystals with that warning, the HSE06 gaps were within 0.1 eV of VASP's. Its effect on the slabs is untested.", "warnings": ["Nothing tests how far the two crystals would react in time, or whether this interface could be grown. Other faces, endings or oxygen contents can give very different values."], "caution": "Some of these results are doubtful; see the notes after them.", "substrate": {"formula": "TiCoSb", "space_group": "F-43m", "lattice_lengths_A": [5.84, 5.84, 5.84], "face": "(110)", "cells_in_the_ending": 1, "outer_planes_before_relaxing": "TiCoSb, TiCoSb at 2.1 Å", "on_the_relaxed_bare_face": "each element's outermost atom lies at a depth of 0.0 Å for Sb, 0.4 Å for Ti and 0.4 Å for Co", "hse06_gap_eV": 1.4, "r2scan_rvv10_gap_without_spin_orbit_coupling_eV": 1.21, "spin_orbit_coupling_included": true, "bare_ionisation_energy_eV": 4.84, "bare_electron_affinity_eV": 3.44}, "film": {"formula": "TlBiS2", "space_group": "R-3m", "lattice_lengths_A": [4.101, 4.101, 22.053], "face": "(10-14)", "cells_in_the_ending": 1, "outer_planes_before_relaxing": "TlBiS₂, TlBiS₂ at 3.1 Å", "on_the_relaxed_bare_face": "each element's outermost atom lies at a depth of 0.0 Å for Tl, 0.1 Å for S and 0.2 Å for Bi", "note": "The lattice lengths are the unstrained crystal's, and the bare levels the strained film's.", "hse06_gap_eV": 0.23, "r2scan_rvv10_gap_without_spin_orbit_coupling_eV": 0.58, "spin_orbit_coupling_included": true, "bare_ionisation_energy_eV": 4.53, "bare_electron_affinity_eV": 4.29}, "fit": "2 cells of TlBiS₂(10-14) on 3 of TiCoSb(110), with [1-210] along [1-10], in 72.3 Å² and 163 atoms; the film is strained by +0.7% and +0.2% in the plane and +0.1% along its normal", "values": {"valence_offset_eV": 0.04, "conduction_offset_eV": -1.13, "work_of_separation_J_per_m2": 1.81, "shortest_distance_across_A": 2.22, "interface_dipole_eV": -0.27, "alignment": "between types I and II, as the two valence edges are nearly level"}, "standard_errors": {}, "definitions": {"valence_offset_eV": "The film's valence edge less the substrate's.", "conduction_offset_eV": "The film's conduction edge less the substrate's.", "work_of_separation_J_per_m2": "The energy to part the interface into two relaxed slabs, with the film still strained.", "shortest_distance_across_A": "The shortest distance between an atom of the substrate and one of the film.", "interface_dipole_eV": "How far joining raises the film's levels against the substrate's, from where a common vacuum level puts them."}, "search": ["the learned potential PET-MAD, with D3's dispersion, relaxed 32 placings, and has a work of separation of 1.91 J/m² for this one", "TiCoSb ends, before relaxing and in one cell of its face, in TiCoSb, TiCoSb at 2.1 Å", "TlBiS₂ ends, before relaxing and in one cell of its face, in TlBiS₂, TlBiS₂ at 3.1 Å"], "other_endings": [], "bonding": "shortest distance across 2.22 Å (S–Co, the film's atom first); contacts within 1.17 times their covalent radii and 0.7 Å of both atoms' shortest: S–Co 4.1 per nm² at 2.22–2.24 Å, S–Ti 8.3 per nm² at 2.46–2.62 Å, Bi–Co 1.4 per nm² at 2.66 Å, Bi–Sb 4.1 per nm² at 3.13–3.32 Å, Tl–Sb 2.8 per nm² at 3.30 Å", "structure": {"cell_A": [[4.129, 0.0, 0.0], [0.0, 17.519, 0.0], [0.0, 0.0, 60.48]], "symbols": "Ti Co Sb Ti Co Sb Ti Co Sb Ti Co Sb Ti Co Sb Ti Co Sb Ti Co Sb Ti Co Sb Ti Co Sb Ti Co Sb Ti Co Sb Ti Co Sb Ti Co Sb Ti Co Sb Ti Co Sb Ti Co Sb Ti Co Sb Ti Co Sb Ti Co Sb Ti Co Sb Ti Co Sb Ti Co Sb Ti Co Sb Ti Co Sb Ti Co Sb Ti Co Sb Ti Co Sb Ti Co Sb Ti Co Sb Ti Co Sb Ti Co Sb Ti Co Sb Ti Co Sb S Tl Bi S S Tl Bi S S Tl Bi S S Tl Bi S S Tl Bi S S Tl Bi S S Tl Bi S S Tl Bi S S Tl Bi S S Tl Bi S S Tl Bi S S Tl Bi S S Tl Bi S S Tl Bi S S Tl Bi S S Tl Bi S", "substrate_atoms": 99, "positions_from_the_learned_potential_A": [[4.13, 17.43, 8.04], [2.06, 4.3, 8.07], [4.13, 2.81, 7.72], [2.07, 2.92, 9.88], [4.13, 1.41, 9.95], [2.06, 17.51, 10.0], [0.0, 17.51, 12.03], [2.06, 4.37, 12.04], [4.13, 2.91, 11.99], [2.06, 2.92, 14.06], [0.0, 1.46, 14.06], [2.06, 0.0, 14.06], [0.0, 0.0, 16.13], [2.06, 4.38, 16.13], [0.0, 2.92, 16.13], [2.06, 2.92, 18.19], [0.0, 1.46, 18.19], [2.06, 0.0, 18.19], [0.0, 0.0, 20.26], [2.06, 4.38, 20.26], [0.0, 2.92, 20.26], [2.06, 2.92, 22.32], [0.0, 1.46, 22.32], [2.06, 0.0, 22.32], [0.0, 17.51, 24.34], [2.06, 4.38, 24.37], [4.13, 2.93, 24.35], [2.07, 2.92, 26.37], [4.13, 1.47, 26.4], [2.06, 0.02, 26.33], [0.0, 0.06, 28.44], [2.06, 4.36, 28.45], [4.13, 2.94, 28.43], [4.13, 5.75, 8.04], [2.06, 10.14, 8.07], [4.13, 8.65, 7.72], [2.07, 8.76, 9.88], [4.13, 7.25, 9.95], [2.06, 5.84, 10.0], [0.0, 5.83, 12.03], [2.06, 10.21, 12.04], [4.13, 8.75, 11.99], [2.06, 8.76, 14.06], [0.0, 7.3, 14.06], [2.06, 5.84, 14.06], [0.0, 5.84, 16.13], [2.06, 10.22, 16.13], [0.0, 8.76, 16.13], [2.06, 8.76, 18.19], [0.0, 7.3, 18.19], [2.06, 5.84, 18.19], [0.0, 5.84, 20.26], [2.06, 10.22, 20.26], [0.0, 8.76, 20.26], [2.06, 8.76, 22.32], [0.0, 7.3, 22.32], [2.06, 5.84, 22.32], [0.0, 5.85, 24.38], [2.06, 10.21, 24.36], [4.13, 8.75, 24.4], [2.07, 8.76, 26.47], [4.13, 7.26, 26.5], [2.06, 5.84, 26.42], [0.0, 5.9, 28.55], [2.06, 10.23, 28.38], [4.13, 8.75, 28.57], [4.13, 11.59, 8.04], [2.06, 15.98, 8.07], [4.13, 14.49, 7.72], [2.07, 14.6, 9.88], [4.13, 13.08, 9.95], [2.06, 11.68, 10.0], [0.0, 11.67, 12.03], [2.06, 16.05, 12.04], [4.13, 14.59, 11.99], [2.06, 14.6, 14.06], [0.0, 13.14, 14.06], [2.06, 11.68, 14.06], [0.0, 11.68, 16.13], [2.06, 16.06, 16.13], [0.0, 14.6, 16.13], [2.06, 14.6, 18.19], [0.0, 13.14, 18.19], [2.06, 11.68, 18.19], [0.0, 11.68, 20.26], [2.06, 16.06, 20.26], [0.0, 14.6, 20.26], [2.06, 14.6, 22.32], [0.0, 13.14, 22.32], [2.06, 11.68, 22.32], [0.0, 11.67, 24.37], [2.06, 16.05, 24.34], [4.13, 14.59, 24.41], [2.07, 14.61, 26.49], [4.12, 13.12, 26.5], [2.06, 11.69, 26.39], [0.0, 11.67, 28.47], [2.06, 16.14, 28.34], [4.13, 14.67, 28.56], [4.09, 1.55, 52.57], [2.03, 4.07, 52.76], [2.02, 17.28, 52.46], [4.09, 6.41, 52.4], [2.03, 17.15, 49.87], [4.1, 2.06, 49.61], [4.1, 6.36, 49.73], [2.03, 4.47, 49.55], [4.09, 6.52, 46.76], [2.03, 0.2, 46.62], [2.03, 4.58, 46.62], [4.1, 2.63, 46.48], [2.03, 4.59, 43.77], [4.09, 7.04, 43.63], [4.09, 2.65, 43.63], [2.03, 0.71, 43.49], [4.09, 2.67, 40.78], [2.03, 5.11, 40.65], [2.03, 0.72, 40.64], [4.1, 7.54, 40.5], [2.03, 0.74, 37.79], [4.09, 3.18, 37.66], [4.09, 7.56, 37.65], [2.03, 5.61, 37.51], [4.1, 7.54, 34.88], [2.04, 1.32, 34.81], [2.01, 5.52, 34.85], [4.09, 3.68, 34.66], [2.06, 5.91, 30.06], [2.08, 8.84, 31.11], [2.09, 3.26, 30.84], [2.06, 0.31, 29.84], [4.09, 10.31, 52.57], [2.03, 12.83, 52.76], [2.02, 8.52, 52.46], [4.09, 15.17, 52.4], [2.03, 8.39, 49.87], [4.1, 10.82, 49.61], [4.1, 15.12, 49.73], [2.03, 13.23, 49.55], [4.09, 15.28, 46.76], [2.03, 8.96, 46.62], [2.03, 13.34, 46.62], [4.1, 11.39, 46.48], [2.03, 13.35, 43.77], [4.09, 15.79, 43.63], [4.09, 11.41, 43.63], [2.03, 9.47, 43.49], [4.09, 11.43, 40.78], [2.03, 13.87, 40.65], [2.03, 9.48, 40.64], [4.1, 16.3, 40.5], [2.03, 9.5, 37.79], [4.09, 11.94, 37.66], [4.09, 16.32, 37.65], [2.03, 14.37, 37.51], [4.1, 16.39, 34.92], [2.03, 9.95, 34.57], [2.04, 14.4, 34.72], [4.1, 12.55, 34.32], [2.06, 15.06, 31.99], [4.13, 0.02, 32.13], [4.12, 13.42, 31.4], [2.06, 11.72, 30.03]], "relaxed_positions_A": [[4.13, 17.43, 8.04], [2.06, 4.3, 8.07], [4.13, 2.81, 7.72], [2.07, 2.92, 9.88], [4.13, 1.41, 9.95], [2.06, 17.51, 10.0], [0.0, 17.51, 12.03], [2.06, 4.37, 12.04], [4.13, 2.91, 11.99], [2.06, 2.92, 14.06], [0.0, 1.46, 14.06], [2.06, 0.0, 14.06], [0.0, 0.0, 16.13], [2.06, 4.38, 16.13], [0.0, 2.92, 16.13], [2.06, 2.92, 18.19], [0.0, 1.46, 18.19], [2.06, 0.0, 18.19], [0.0, 0.0, 20.26], [2.06, 4.38, 20.26], [0.0, 2.92, 20.26], [2.06, 2.92, 22.32], [0.0, 1.46, 22.32], [2.06, 0.0, 22.32], [-0.0, 17.5, 24.35], [2.06, 4.39, 24.39], [4.13, 2.93, 24.36], [2.06, 2.92, 26.41], [4.13, 1.46, 26.39], [2.06, 0.01, 26.36], [-0.0, 0.13, 28.51], [2.06, 4.37, 28.52], [4.13, 2.9, 28.47], [4.13, 5.75, 8.04], [2.06, 10.14, 8.07], [4.13, 8.65, 7.72], [2.07, 8.76, 9.88], [4.13, 7.25, 9.95], [2.06, 5.84, 10.0], [0.0, 5.83, 12.03], [2.06, 10.21, 12.04], [4.13, 8.75, 11.99], [2.06, 8.76, 14.06], [0.0, 7.3, 14.06], [2.06, 5.84, 14.06], [0.0, 5.84, 16.13], [2.06, 10.22, 16.13], [0.0, 8.76, 16.13], [2.06, 8.76, 18.19], [0.0, 7.3, 18.19], [2.06, 5.84, 18.19], [0.0, 5.84, 20.26], [2.06, 10.22, 20.26], [0.0, 8.76, 20.26], [2.06, 8.76, 22.32], [0.0, 7.3, 22.32], [2.06, 5.84, 22.32], [-0.0, 5.84, 24.4], [2.06, 10.22, 24.39], [4.13, 8.74, 24.41], [2.06, 8.76, 26.5], [4.13, 7.27, 26.51], [2.06, 5.83, 26.46], [-0.0, 5.9, 28.63], [2.06, 10.24, 28.42], [4.13, 8.74, 28.6], [4.13, 11.59, 8.04], [2.06, 15.98, 8.07], [4.13, 14.49, 7.72], [2.07, 14.6, 9.88], [4.13, 13.08, 9.95], [2.06, 11.68, 10.0], [0.0, 11.67, 12.03], [2.06, 16.05, 12.04], [4.13, 14.59, 11.99], [2.06, 14.6, 14.06], [0.0, 13.14, 14.06], [2.06, 11.68, 14.06], [0.0, 11.68, 16.13], [2.06, 16.06, 16.13], [0.0, 14.6, 16.13], [2.06, 14.6, 18.19], [0.0, 13.14, 18.19], [2.06, 11.68, 18.19], [0.0, 11.68, 20.26], [2.06, 16.06, 20.26], [0.0, 14.6, 20.26], [2.06, 14.6, 22.32], [0.0, 13.14, 22.32], [2.06, 11.68, 22.32], [-0.0, 11.67, 24.38], [2.06, 16.04, 24.36], [4.13, 14.58, 24.41], [2.06, 14.61, 26.5], [4.13, 13.12, 26.52], [2.06, 11.69, 26.42], [-0.0, 11.68, 28.51], [2.06, 16.11, 28.38], [4.13, 14.71, 28.53], [4.1, 1.6, 52.57], [2.04, 4.12, 52.76], [2.03, 17.33, 52.46], [4.1, 6.47, 52.41], [2.04, 17.21, 49.87], [4.1, 2.11, 49.61], [4.1, 6.42, 49.74], [2.04, 4.53, 49.55], [4.1, 6.57, 46.76], [2.04, 0.26, 46.62], [2.04, 4.63, 46.62], [4.1, 2.68, 46.48], [2.04, 4.65, 43.77], [4.1, 7.09, 43.64], [4.1, 2.7, 43.63], [2.04, 0.76, 43.49], [4.1, 2.72, 40.78], [2.04, 5.16, 40.65], [2.04, 0.78, 40.64], [4.1, 7.59, 40.5], [2.04, 0.79, 37.8], [4.1, 3.24, 37.66], [4.1, 7.61, 37.66], [2.04, 5.67, 37.51], [4.1, 7.58, 34.89], [2.04, 1.31, 34.8], [2.03, 5.57, 34.84], [4.1, 3.71, 34.71], [2.06, 5.92, 30.13], [2.07, 8.84, 31.17], [2.07, 3.45, 31.01], [2.06, 0.26, 29.85], [4.1, 10.36, 52.57], [2.04, 12.88, 52.76], [2.03, 8.57, 52.46], [4.1, 15.23, 52.41], [2.04, 8.45, 49.87], [4.1, 10.87, 49.61], [4.1, 15.18, 49.74], [2.04, 13.29, 49.55], [4.1, 15.33, 46.76], [2.04, 9.01, 46.62], [2.04, 13.39, 46.62], [4.1, 11.44, 46.48], [2.04, 13.41, 43.77], [4.1, 15.85, 43.64], [4.1, 11.46, 43.63], [2.04, 9.52, 43.49], [4.1, 11.48, 40.78], [2.04, 13.92, 40.65], [2.04, 9.54, 40.64], [4.1, 16.35, 40.5], [2.04, 9.55, 37.8], [4.1, 11.99, 37.66], [4.1, 16.37, 37.66], [2.04, 14.42, 37.51], [4.1, 16.39, 34.91], [2.03, 9.99, 34.63], [2.04, 14.38, 34.73], [4.1, 12.51, 34.44], [2.05, 15.04, 32.0], [4.12, 0.1, 32.1], [4.12, 13.39, 31.37], [2.06, 11.65, 30.12]], "largest_force_eV_per_A": 0.056}, "notes_on_the_results": {"warnings": ["Alone, the slab of TiCoSb has states deep in its gap, as a face that isn't fully reconstructed does. Its bare levels, the dipole and the work may therefore be far from a real surface's, and so may the line-up where the crystals hardly bond.", "Spin–orbit coupling may close or invert TlBiS₂'s gap, so its edges may be out by a few tenths of an eV.", "The joined cell has next to no gap in r²SCAN, so the offsets depend on how the states there are filled.", "The joined cell has rearranged, moving an atom of S in TlBiS₂ by 2.3 Å, and another search could end elsewhere.", "The crystals have begun to react or mix, and the values include that. These atoms have lost at least half of their shortest bonds to their own crystal, and are bonded to the other: 1 S of TlBiS₂ (from Bi to Co), 1 Tl of TlBiS₂ (from S to Co) and 1 Bi of TlBiS₂ (from S to Co).", "The comparison with measurements had no search of the whole zone, and took every spin–orbit shift from r²SCAN, so it doesn't test how the edges of TlBiS₂ are found here."]}, "run_times": ["structure search with the learned potential PET-MAD and D3 (163 atoms): 348 s on 16 vCPUs (AMD EPYC).", "r²SCAN+rVV10 potentials and edges of a bulk crystal in our DFT code, 2 runs (3 to 4 atoms): 7 to 10 s each on 16 vCPUs (Intel Xeon).", "HSE06 band edges of a bulk crystal in our DFT code, 2 runs (3 to 4 atoms): 9 s each on 16 vCPUs (AMD EPYC, Intel Xeon).", "r²SCAN+rVV10 relaxation of a slab in our DFT code, 3 runs (64 to 163 atoms): 89 to 1,844 s each on 16 vCPUs (AMD EPYC, Intel Xeon).", "r²SCAN+rVV10 single point of a slab in our DFT code, 3 runs (64 to 163 atoms): 52 to 577 s each on 16 vCPUs (AMD EPYC).", "HSE06 band edges of TiCoSb, at listed points and over the zone, in our DFT code (3 atoms): 13 s on 16 vCPUs (AMD EPYC).", "HSE06 band edges of TlBiS₂, at listed points and over the zone, in our DFT code (4 atoms): 13 s on 16 vCPUs (AMD EPYC).", "HSE06 band edges of TlBiS₂ over the zone, without and with spin–orbit coupling, each started from r²SCAN, in our DFT code (4 atoms): 46 s on 16 vCPUs (Intel Xeon)."]}